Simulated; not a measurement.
{"property": "ideal shear strength", "host": "AuAl2", "host_structure": "fluorite-type", "load": "shear on (1 1 1) along [1 1 -2]", "series": ["Ideal strengths of fluorite-type AuAl2", "The ideal strength of fluorite-type crystals in shear on (1 1 1) along [1 1 -2]"], "definition": "The crystal's (1 1 1) planes, whose normal is z, are sheared evenly towards [1 1 -2], which is x, with its atoms and the other five stresses relaxed. The ideal strength is the first peak of the true stress against the engineering strain, along a path that keeps the cell's periodicity and the symmetry that the load leaves. It is an upper bound for a crystal with no defects, and real ones usually fail far below it.", "method": "r²SCAN, PBEsol and RPBE each relaxed the crystal and followed its own path, in VASP 6.6.1 (a patched build), in a cell of 3 atoms with 2,744 k-points and Methfessel–Paxton smearing of 0.2 eV. All values are from plane waves to 600 eV and the PAW datasets Au_sv_GW and Al. Stresses were corrected for the basis's Pulay stress. An optimiser of ours relaxed whatever the load's symmetry leaves free, until what was left should change the stress by about 1% or 0.02 GPa, though a point, even the peak, can be some 6% high where the crystal is about to give way. The highest point was then nudged, within that symmetry, and relaxed again more tightly. A fall of under 2% or 0.12 GPa isn't counted as a peak. The peak is the highest calculated point, so its strain can be off by half a step, and its stress can be about 2% low. The runs had no spin. r²SCAN's path was tested near its highest stress, and further back if it was unstable there. The test took the phonons by finite displacements (Phonopy), at the 8 wavevectors of a supercell of 24 atoms with 168 k-points, and long waves in every direction from the elastic constants under that stress. It misses instabilities at other wavevectors, and any that has healed by that strain. Wavevectors are in the conventional cell's reciprocal vectors. There is no spin–orbit coupling, zero-point motion or temperature.", "known_errors": "On the cases calculated so far, the main method missed its check against published measurements, most of them taken from abstracts or at second hand: a crystal's lowest limit in shear differed from the stress at an indenter's first pop-in by 38% (1.9 GPa) at the median of 22 crystals, and was the higher in 12, and the order was right in 83% of the pairs whose measurements differ by over 30%. In a sample of cases, a finer k-mesh with less smearing moved most peaks by under 1%, but several metals' by up to 7%. Where a curve pauses, the mesh can also decide whether that pause counts as the first peak, and so change the value severalfold. Single points in a second code, our DFT code, on the same structures gave most peak stresses within 2%, and all over 1 GPa within 6%. A metal's first slope is less certain than its peak. ", "peak_stress_GPa": {"r2SCAN": 9.91, "PBEsol": 9.44, "RPBE": 7.29}, "agreement": "The methods span 2.62 GPa, or 30% of their mean size.", "strain_at_the_peak_percent": {"r2SCAN": 24.5, "PBEsol": 26.9, "RPBE": 24.5}, "how_the_path_ends": {"r2SCAN, PBEsol and RPBE": "The stress passes through a smooth peak."}, "earlier_instability": "In r²SCAN the path becomes unstable at about 20.5% strain and 9.42 GPa, which is 95% of its highest stress, by a long elastic wave that runs along about (-0.2, 0, 1) in x, y and z and moves the atoms along (0, 1, 0). Beyond that the crystal would leave this path. It may fail there, or turn into a less symmetric form that carries more, which wasn't followed.", "peak_stress_over_modulus_under_this_load_r2SCAN": 0.294, "unstrained_crystal": {"space_group": "Fm-3m (225)", "conventional_cell_to_which_the_indices_refer": {"r2SCAN": {"a_ang": 6.006}, "PBEsol": {"a_ang": 6.003}, "RPBE": {"a_ang": 6.097}}, "modulus_under_this_load_from_the_elastic_constants_r2SCAN_GPa": 34, "the_same_from_a_parabola_through_the_path's_first_three_points_r2SCAN_GPa": 33, "structure_r2SCAN": {"cell_ang": [[-1.226, 2.123, 3.467], [-1.226, -2.123, 3.467], [2.452, 0.0, 3.467]], "atoms_ang": ["Au 0.000 0.000 0.000", "Al 0.000 0.000 2.600", "Al 0.000 0.000 7.801"]}}, "path_r2SCAN": {"columns": ["strain_percent", "stress_GPa", "energy_meV_per_atom", "volume_change_percent", "strain_along_z_percent", "the_Al–Al_bond_that_stretches_most_ang"], "rows": ["0.0 | 0.0 | 0.0 | 0.0 | 0.0 | 3.003", "1.4 | 0.49 | 0.4 | 0.0 | 0.0 | 3.019", "3.5 | 1.32 | 2.5 | 0.0 | -0.1 | 3.045", "7.0 | 2.84 | 10.7 | 0.0 | -0.5 | 3.096", "10.5 | 4.5 | 25.3 | 0.1 | -0.9 | 3.148", "14.0 | 6.26 | 46.7 | 0.2 | -1.4 | 3.209", "17.5 | 8.14 | 75.3 | 0.4 | -1.8 | 3.278", "21.0 | 9.66 | 111.1 | 0.8 | -2.2 | 3.356", "24.5 | 9.91 | 149.0 | 1.4 | -2.8 | 3.477", "28.0 | 9.71 | 187.8 | 2.2 | -2.8 | 3.611", "31.5 | 8.41 | 223.9 | 3.5 | -2.2 | 3.767"]}, "tests_of_stability_r2SCAN": {"columns": ["strain_percent", "lowest_phonon", "stiffness_of_the_softest_long_wave_GPa"], "rows": ["14.0 | 1.45 THz at q = (0.5, 0.5, 0.5) | 15.2", "17.5 | 1.28 THz at q = (0.5, 0.5, 0.5) | 12.4", "21.0 | 1.12 THz at q = (0.5, 0.5, 0.5) | -2.3"]}, "path_PBEsol_strain_percent_and_stress_GPa": "0.0 0.0; 1.4 0.46; 3.5 1.22; 7.0 2.63; 10.5 4.17; 14.0 5.77; 17.5 7.52; 21.0 8.74; 24.5 9.22; 26.9 9.44; 28.0 9.42; 29.8 9.14; 31.5 8.77", "path_RPBE_strain_percent_and_stress_GPa": "0.0 0.0; 1.4 0.41; 3.5 1.07; 7.0 2.28; 10.5 3.6; 14.0 4.95; 17.5 6.29; 21.0 7.12; 24.5 7.29; 28.0 7.19; 31.5 6.33", "at_the_highest_stress_r2SCAN": {"space_group": "C2/m (12)", "stresses_xx_yy_zz_yz_xz_xy_GPa_tension_positive": [0.0, -0.01, 0.02, 0.0, 9.91, 0.0], "bonds_in_the_cell_with_their_lengths_unstrained_and_here_ang": ["2 Al–Al: 3.00 to 3.48", "2 Au–Al: 2.60 to 2.75", "2 Au–Al: 2.60 to 2.66", "2 Al–Al: 3.00 to 3.00", "4 Au–Al: 2.60 to 2.58", "1 Al–Al: 3.00 to 2.70", "1 Al–Al: 3.00 to 2.64"], "structure": {"cell_ang": [[-0.383, 2.201, 3.372], [-0.383, -2.201, 3.372], [3.314, 0.0, 3.372]], "atoms_ang": ["Au 0.000 0.000 0.000", "Al 0.752 0.000 2.645", "Al 1.796 0.000 7.471"]}}, "run_times": ["r²SCAN relaxation of the crystal, in VASP (3 atoms): 247 s on 16 vCPUs (AMD EPYC).", "r²SCAN relaxations along the path, in VASP, 3 runs (3 atoms): 563 to 1,323 s each on 16 vCPUs (AMD EPYC).", "r²SCAN phonons and stiffness of the unstrained crystal, in VASP (24 atoms): 1,715 s on 32 vCPUs (AMD EPYC).", "r²SCAN phonons and stiffness of the strained crystal, in VASP, 3 runs (24 atoms): 5,409 to 6,619 s each on 32 vCPUs (AMD EPYC, Intel Xeon).", "PBEsol relaxation of the crystal, in VASP (3 atoms): 29 s on 16 vCPUs (AMD EPYC).", "PBEsol relaxations along the path, in VASP (3 atoms): 1,041 s on 16 vCPUs (AMD EPYC).", "RPBE relaxation of the crystal, in VASP (3 atoms): 33 s on 16 vCPUs (AMD EPYC).", "RPBE relaxations along the path, in VASP (3 atoms): 1,197 s on 16 vCPUs (Intel Xeon)."]}